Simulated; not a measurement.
{"material": "amorphous As₁₂Ge₁₀Te₇₈", "family": "chalcogenide glasses", "design": {"Ge": 10, "As": 12, "Sb": 0, "Si": 0, "Ga": 0, "chalcogens": {"Te": 100}}, "nominal_atomic_percent": {"As": 12, "Ge": 10, "Te": 78.0}, "method": "One small cell of this glass, which a learned potential quenched from the melt. r²SCAN-D3 in the DFT code relaxed the atoms without spin, in a cell whose volume the potential had set, and HSE06 was run on the result. A gap lies between a cell's highest filled and lowest empty levels at Γ. The gap without tail states leaves about four orbitals per hundred atoms out of each band. The formation energy is from the elements' crystals, with no correction. The quench is many orders of magnitude faster than any real melt's, and the glass has no hydrogen or pores, so a deposited film may be denser or lighter. This composition may crystallise or unmix when it is really melted. In tests r²SCAN-D3 lowered the potential's resting cells by 20 to 75 meV/atom, so the potential's structures are approximate.", "check_against_measurements": "None of these values has been checked against measurements.", "atoms_in_the_cell": {"As": 10, "Ge": 8, "Te": 64}, "shows_crystalline_order": false, "formation_energy_ev_per_atom": 0.095, "r2scan_gap_ev": 0.265, "r2scan_gap_without_tail_states_ev": 0.829, "hse06_gap_ev": 0.416, "hse06_gap_without_tail_states_ev": 1.146, "relaxation": {"converged": true, "steps": 24, "energy_change_ev": -3.413, "largest_force_left_ev_per_angstrom": 0.038}, "structure_from_the_learned_potential": {"cubic_cell_side_angstrom": 14.224, "positions_angstrom": {"As": [[0.523, 4.216, 7.487], [7.787, 1.633, 11.683], [2.203, 9.641, 5.144], [6.371, 9.188, 4.542], [2.866, 7.384, 8.385], [5.965, 0.766, 5.738], [2.236, 1.444, 2.367], [1.306, 12.361, 7.415], [2.516, 2.743, 4.498], [6.594, 2.303, 3.812]], "Ge": [[1.189, 5.834, 9.278], [12.388, 7.425, 1.92], [5.022, 2.511, 0.144], [0.168, 10.655, 1.721], [12.47, 4.58, 13.793], [1.279, 7.804, 6.537], [8.368, 12.559, 3.793], [0.033, 13.459, 10.927]], "Te": [[8.594, 0.154, 13.722], [13.933, 0.618, 7.438], [8.265, 13.668, 9.968], [13.3, 2.175, 13.237], [11.68, 10.54, 10.204], [10.562, 8.39, 3.462], [11.427, 2.848, 5.885], [3.578, 10.715, 7.148], [0.655, 5.641, 5.259], [6.709, 4.495, 0.198], [9.702, 0.606, 3.623], [4.406, 3.716, 9.57], [12.094, 8.194, 13.656], [5.878, 8.545, 13.472], [4.412, 12.714, 13.778], [11.281, 2.164, 11.314], [7.124, 6.635, 3.911], [3.97, 8.89, 11.495], [9.467, 11.121, 5.71], [0.069, 6.345, 13.028], [5.083, 11.124, 10.157], [12.154, 11.973, 2.168], [4.702, 4.118, 4.018], [8.942, 10.2, 10.397], [9.609, 2.062, 1.224], [11.193, 13.015, 6.704], [9.112, 7.969, 7.207], [3.351, 0.866, 6.114], [2.568, 3.319, 0.565], [4.171, 5.377, 7.349], [12.184, 4.493, 7.998], [7.024, 6.263, 10.306], [13.38, 7.187, 10.164], [11.653, 13.268, 10.906], [2.295, 4.744, 11.34], [5.134, 1.354, 12.0], [9.16, 7.56, 11.419], [6.506, 8.987, 7.167], [9.236, 4.426, 5.121], [4.081, 10.658, 1.41], [13.627, 11.047, 5.983], [6.865, 2.542, 8.184], [0.516, 8.226, 2.687], [0.981, 1.354, 9.766], [13.831, 1.683, 2.566], [13.903, 13.673, 4.242], [7.983, 11.314, 1.532], [4.598, 6.273, 0.244], [10.413, 10.902, 0.201], [0.571, 10.606, 13.356], [4.032, 8.038, 4.093], [2.069, 12.164, 2.781], [5.881, 12.575, 4.609], [0.875, 13.367, 13.39], [5.715, 13.859, 8.759], [13.166, 8.536, 7.497], [6.695, 11.784, 12.406], [9.416, 0.888, 7.705], [10.292, 4.654, 12.332], [5.526, 0.715, 2.01], [8.301, 5.284, 7.818], [12.118, 4.84, 2.13], [8.664, 7.359, 1.733], [0.931, 11.304, 9.782]]}}, "structure_relaxed_by_dft": {"cubic_cell_side_angstrom": 14.224, "positions_angstrom": {"As": [[0.605, 4.102, 7.375], [7.724, 1.837, 11.427], [2.119, 9.755, 5.229], [6.312, 8.933, 4.552], [2.698, 7.449, 8.506], [6.056, 0.57, 5.515], [2.307, 1.295, 2.169], [1.23, 12.522, 7.646], [2.443, 2.36, 4.458], [6.44, 2.236, 3.649]], "Ge": [[1.085, 5.738, 9.223], [12.302, 7.533, 2.123], [5.17, 2.491, 0.055], [0.184, 10.857, 1.885], [12.688, 4.403, 14.093], [1.181, 7.915, 6.623], [8.564, 12.506, 3.616], [14.088, 13.4, 11.126]], "Te": [[8.706, 0.464, 13.43], [13.845, 0.609, 7.652], [8.117, 13.892, 9.828], [13.195, 1.857, 13.721], [11.741, 10.689, 10.049], [10.56, 8.541, 3.701], [11.349, 2.666, 5.792], [3.687, 10.766, 7.077], [0.965, 5.679, 5.289], [6.756, 4.508, 0.647], [9.555, 0.659, 3.343], [4.518, 4.017, 8.878], [11.413, 8.126, 13.946], [5.891, 8.315, 13.83], [4.393, 12.395, 13.681], [11.999, 2.834, 11.126], [7.039, 6.424, 3.966], [4.7, 7.971, 11.412], [9.093, 11.49, 6.039], [0.179, 6.127, 13.01], [5.232, 10.867, 10.157], [12.282, 12.265, 2.539], [4.468, 3.906, 4.12], [8.881, 10.407, 10.082], [9.503, 2.536, 0.834], [10.999, 13.149, 7.069], [9.078, 7.951, 7.121], [3.464, 0.443, 5.893], [2.724, 3.313, 0.528], [4.237, 5.96, 6.95], [12.266, 4.437, 7.755], [6.893, 6.469, 10.292], [13.34, 7.226, 10.108], [11.479, 13.203, 11.256], [1.921, 4.641, 11.464], [5.12, 1.698, 11.78], [8.938, 7.886, 11.313], [6.439, 8.899, 7.184], [9.378, 4.533, 4.931], [4.02, 10.414, 1.41], [13.688, 11.364, 6.091], [6.567, 2.612, 7.679], [0.464, 8.373, 2.664], [0.65, 1.424, 10.083], [13.937, 1.863, 2.38], [13.863, 13.713, 4.345], [8.351, 11.151, 1.315], [4.488, 6.164, 0.694], [10.793, 10.861, 14.219], [0.382, 10.628, 13.524], [3.873, 8.114, 4.047], [2.285, 12.149, 2.802], [5.956, 12.449, 4.061], [0.846, 13.355, 13.541], [5.565, 13.485, 8.92], [12.996, 8.426, 7.538], [6.724, 11.513, 12.469], [9.537, 1.292, 7.734], [10.336, 4.385, 12.787], [5.488, 0.544, 1.793], [8.616, 5.225, 7.507], [12.562, 4.95, 2.427], [8.797, 7.202, 2.0], [0.796, 11.255, 9.936]]}}, "run_times": ["a learned potential's quench at 0.5 K/ps in LAMMPS, 4 melts to a run, 4 runs (400 atoms): 5,175 to 5,697 s each on 4 vCPUs (AMD EPYC).", "a learned potential's quench of 6 small cells in LAMMPS (81 atoms): 229 s on 4 vCPUs (AMD EPYC).", "r²SCAN-D3 relaxation, 6 runs (81 to 82 atoms): 237 to 397 s each on 16 vCPUs (AMD EPYC).", "r²SCAN-D3 single point, 6 runs (81 to 82 atoms): 14 to 18 s each on 16 vCPUs (AMD EPYC).", "HSE06 single point, 6 runs (81 to 82 atoms): 42 to 81 s each on 16 vCPUs (AMD EPYC, Intel Xeon)."]}